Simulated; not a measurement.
{"series": "Adsorption of the compounds MCp2 on Si₀.₅Ge₀.₅(100), with OH on each dimer's Si and H on its Ge, on alternate sides of the row", "what_changes": "the central atom M", "about": "These values are gathered from the members' own records, and the series may have further members that aren't given here. A pair of members is compared in the methods that have both. The methods disagree on it if two put it in opposite orders, each by more than any stated margin, and it's otherwise too close to tell if one is within that margin. Signs are counted likewise. A percentage is null where the mean size is within the margin. Agreement between methods doesn't show that they're right.", "quantities": [{"quantity": "adsorption energy, in eV", "methods_and_checks": ["Plane-wave PAW DFT, with one adsorbate in a periodic slab's cell. A learned potential proposed the poses, r²SCAN+rVV10 relaxed the best, and the other functionals took its lowest structure, which they relaxed again on metals and left as it was elsewhere, so another form may be lower in them. Each value is for the lowest structure found in which the adsorbate stays whole, counted from the clean slab and the free adsorbate, and is negative for binding. A member that reacted in every start, or in effect in its lowest structure, is missing. Reactions weren't searched for and no barrier was calculated, so a member with no remark on a lower product may be only metastable too. Members can also differ in their cell, as each one's coverage shows, and unlike surfaces in their slab's thickness and in how fully they're ended."], "members": [{"member": "MgCp2", "note": "0.8 per nm²; Mg bonded to the surface's O at 2.19 Å; its class is unchecked against measurements", "r²SCAN+rVV10": -0.86, "rev-vdW-DF2": -0.74, "RPBE-D3": -0.75, "HSE06-D3": -0.92, "ωB97M-V": -0.95}, {"member": "CoCp2", "note": "0.8 per nm²; no bond to the surface; its class is unchecked against measurements", "r²SCAN+rVV10": -0.78, "rev-vdW-DF2": -0.69, "RPBE-D3": -0.71, "HSE06-D3": -0.79, "ωB97M-V": -0.81}, {"member": "RuCp2", "note": "0.8 per nm²; no bond to the surface; its class is unchecked against measurements", "r²SCAN+rVV10": -0.85, "rev-vdW-DF2": -0.72, "RPBE-D3": -0.77, "HSE06-D3": -0.88, "ωB97M-V": -0.89}], "agreement": {"margin": 0.05, "all methods": {"on_each_member's_sign": {"agree": 3, "disagree": 0}, "on_each_pair's_order": {"agree": 0, "disagree": 0, "too_close_to_tell": 3}}, "rev-vdW-DF2 against r²SCAN+rVV10": {"on_each_member's_sign": {"agree": 3, "disagree": 0}, "on_each_pair's_order": {"agree": 0, "disagree": 0, "too_close_to_tell": 3}, "mean_difference": 0.113, "mean_absolute_difference_as_percent_of_the_mean_size": 13.7, "mean_absolute_difference_in_changes_between_members_as_percent_of_their_mean_size": 50.0}, "RPBE-D3 against r²SCAN+rVV10": {"on_each_member's_sign": {"agree": 3, "disagree": 0}, "on_each_pair's_order": {"agree": 1, "disagree": 0, "too_close_to_tell": 2}, "mean_difference": 0.0867, "mean_absolute_difference_as_percent_of_the_mean_size": 10.4, "mean_absolute_difference_in_changes_between_members_as_percent_of_their_mean_size": 50.0}, "HSE06-D3 against r²SCAN+rVV10": {"on_each_member's_sign": {"agree": 3, "disagree": 0}, "on_each_pair's_order": {"agree": 2, "disagree": 0, "too_close_to_tell": 1}, "mean_difference": -0.0333, "mean_absolute_difference_as_percent_of_the_mean_size": 4.0, "mean_absolute_difference_in_changes_between_members_as_percent_of_their_mean_size": 62.5}, "ωB97M-V against r²SCAN+rVV10": {"on_each_member's_sign": {"agree": 3, "disagree": 0}, "on_each_pair's_order": {"agree": 2, "disagree": 0, "too_close_to_tell": 1}, "mean_difference": -0.0533, "mean_absolute_difference_as_percent_of_the_mean_size": 6.4, "mean_absolute_difference_in_changes_between_members_as_percent_of_their_mean_size": 75.0}}}]}